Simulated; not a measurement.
{"material": "Im-3m Mo(111) on R-3m Bi₂Te₃(0001)", "family": "metals on semiconductors and insulators", "design": {"substrate": "Bi2Te3", "film": "Mo", "fit": 1}, "method": "One abrupt interface between two stoichiometric slabs in vacuum, at 0 K, with the film strained to the substrate. Indices are on the axes of each space group's standard setting. Each crystal was relaxed beforehand in r²SCAN+rVV10 in VASP. The learned potential PET-MAD ranked its faces and endings, and with D3 chose the arrangement, and but for magnetic metals and some other magnets set the film's thinning and inner displacements and each slab's far face, which DFT holds as they are. r²SCAN+rVV10 in our DFT code (PAW, 480 eV, dipole correction) relaxed up to 6 Å on each side of the interface, and the same atoms of each slab alone, for up to three pairs of endings. The values are those of the pair with the highest work of separation less the cost of its two cuts, which is the potential's less what the bare slabs gain in DFT. Band edges are those of the unstrained bulk crystals in HSE06, plus any spin–orbit shift, lined up by the atoms' potentials in each slab's middle, and followed to the interface along any field there. The spin–orbit shifts of Bi₂Te₃ are HSE06's own, on that build. They're how far the whole zone's edges move, against the mean potential, when the coupling is turned on.", "check_against_measurements": {"summary": "The barriers were compared with published measurements on 249 pairs, whatever face was measured and with a pair's two barriers related by its measured gap, and were 0.45 eV off for electrons and 0.53 for holes (root mean square), with the largest misses on wide gaps. Their differences between two substrates under one metal beat predicting none, though for electrons only narrowly without the gaps of over 5 eV, but those between two metals on one substrate didn't: they were 0.44 eV off against 0.38, though 70% of those measured at 0.2 eV or more had the right sign. The works were compared with those of 62 pairs, mostly from liquid drops on ceramics or glass and then raised by 28% (the median by which the solid metals' calculated surface energies exceed their liquids' measured surface tensions), and were 0.76 J/m² too high on average, most of all on nitrides, SiC and diamond, and their differences were worse than predicting none (1.04 against 0.54 J/m²). The dipole is unchecked. Where two metals' barriers were calculated to differ by 0.65 eV or more, the measured difference was typically a third of that, so a ranking of metals is the calculation's, and may not hold in real contacts. The 25 electron barriers that were calculated at 0.6 eV or less, with 1.5 eV or more for holes, were 0.5 eV too low on average. About a fifth of the library was added after this comparison: most of its magnets, ordered alloys and semimetals, every crystal of over 24 atoms, and those with Pr, Nd or a noble gas. Eleven electron barriers with those metals, seven of them Cr's, were then 0.77 eV off, or 0.43 without Cr on BN, which was 2.2 eV too low. Three more were stopped unfinished.", "properties": {"electron barrier": {"bar": "missed, with an error in a change of substrate of 0.63 eV, against a bar of 0.40 and 1.31 for predicting no change", "least_change_taken_as_resolved": "0.65 eV"}, "hole barrier": {"bar": "missed, with an error in a change of substrate of 0.80 eV, against a bar of 0.40 and 1.71 for predicting no change", "least_change_taken_as_resolved": "0.8 eV"}}, "failed": {"a barrier's change between two metals on one substrate": "an error of 0.44 eV, against a bar of 0.40 and 0.38 for predicting no change", "work of separation": "an error in a change of 1.04 J/m², against a bar of 0.45 and 0.54 for predicting no change"}}, "known_limit": "Against measurements of liquid metals on crystals with a gap, this method's works of separation did worse than predicting no change. They are those of ideal, clean faces, and can be many times the measured ones, above all on diamond, SiC and nitrides. Our DFT code often warns that a k-mesh, which is shifted off Γ, lacks the crystal's symmetry. For 107 bulk crystals with that warning, the HSE06 gaps were within 0.1 eV of VASP's. Its effect on the slabs is untested.", "warnings": ["Nothing tests how far the two crystals would react in time, or whether this interface could be grown. Other faces, endings or oxygen contents can give very different values."], "caution": "Some of these results are doubtful; see the notes after them.", "substrate": {"formula": "Bi2Te3", "space_group": "R-3m", "lattice_lengths_A": [4.393, 4.393, 31.582], "face": "(0001)", "cells_in_the_ending": 1, "outer_planes_before_relaxing": "Te, Bi at 1.7 Å", "on_the_relaxed_bare_face": "each element's outermost atom lies at a depth of 0.0 Å for Te and 1.7 Å for Bi", "hse06_gap_eV": 0.08, "r2scan_rvv10_gap_without_spin_orbit_coupling_eV": 0.72, "spin_orbit_coupling_included": true, "bare_ionisation_energy_eV": 5.3, "bare_electron_affinity_eV": 5.21}, "film": {"formula": "Mo", "space_group": "Im-3m", "lattice_lengths_A": [3.149, 3.149, 3.149], "face": "(111)", "cells_in_the_ending": 1, "outer_planes_before_relaxing": "Mo, Mo at 0.9 Å, Mo at 1.8 Å, Mo at 2.7 Å", "note": "The lattice lengths are the unstrained crystal's, and the bare levels the strained film's.", "bare_work_function_eV": 4.0}, "fit": "1 cell of Mo(111) on 1 of Bi₂Te₃(0001), with [1-10] along [1-210], in 16.7 Å² and 28 atoms; the film is strained by −1.4% and −1.4% in the plane and +1.1% along its normal", "values": {"electron_barrier_eV": null, "hole_barrier_eV": null, "work_of_separation_J_per_m2": 2.09, "shortest_distance_across_A": 2.8, "interface_dipole_eV": null}, "standard_errors": {"electron_barrier_eV": null, "hole_barrier_eV": null, "interface_dipole_eV": null}, "definitions": {"electron_barrier_eV": "The substrate's conduction edge less the Fermi level.", "hole_barrier_eV": "The Fermi level less the substrate's valence edge.", "work_of_separation_J_per_m2": "The energy to part the interface into two relaxed slabs, with the film still strained.", "shortest_distance_across_A": "The shortest distance between an atom of the substrate and one of the film.", "interface_dipole_eV": "How far joining raises the film's levels against the substrate's, from where a common vacuum level puts them.", "standard_errors": "Rough allowances for tied endings, a field in a slab, charge in r²SCAN's bands or a semimetal's gap on the k-mesh. They aren't statistical, and leave out the method's own error."}, "search": ["the learned potential PET-MAD, with D3's dispersion, relaxed 32 placings, and has a work of separation of 2.19 J/m² for this one", "Bi₂Te₃ ends, before relaxing and in one cell of its face, in Te, Bi at 1.7 Å"], "other_endings": [], "bonding": "shortest distance across 2.80 Å (Mo–Te, the film's atom first); contacts within 1.17 times their covalent radii and 0.7 Å of both atoms' shortest: Mo–Te 41.9 per nm² at 2.80–3.25 Å, Mo–Bi 6.0 per nm² at 3.26 Å", "structure": {"cell_A": [[4.393, 0.0, 0.0], [-2.197, 3.805, 0.0], [0.0, 0.0, 53.76]], "symbols": "Te Bi Te Bi Te Te Bi Te Bi Te Te Bi Te Bi Te Mo Mo Mo Mo Mo Mo Mo Mo Mo Mo Mo Mo Mo", "substrate_atoms": 15, "positions_from_the_learned_potential_A": [[0.01, 0.0, 6.54], [2.2, 1.27, 8.24], [0.0, 2.54, 10.31], [0.0, 0.0, 12.34], [2.2, 1.27, 14.06], [0.0, 2.54, 17.08], [2.2, 3.8, 18.79], [2.2, 1.27, 20.83], [0.0, 2.54, 22.87], [2.2, 3.8, 24.59], [2.2, 1.27, 27.6], [-0.0, 2.54, 29.32], [2.19, 3.8, 31.38], [2.19, 1.26, 33.33], [-0.02, 2.53, 35.35], [2.18, 1.26, 47.22], [-0.02, 2.53, 46.5], [2.18, 3.79, 45.74], [2.17, 1.26, 44.74], [-0.02, 2.53, 43.83], [2.17, 3.8, 42.94], [2.17, 1.26, 41.97], [-0.02, 2.53, 41.03], [2.17, 3.8, 40.11], [2.17, 1.26, 39.22], [-0.02, 2.53, 38.35], [2.17, 3.8, 37.42], [2.17, 1.26, 36.62]], "relaxed_positions_A": [[0.01, 0.0, 6.54], [2.2, 1.27, 8.24], [0.0, 2.54, 10.31], [0.0, 0.0, 12.34], [2.2, 1.27, 14.06], [0.0, 2.54, 17.08], [2.2, 3.8, 18.79], [2.2, 1.27, 20.83], [0.0, 2.54, 22.87], [2.2, 3.8, 24.59], [2.2, 1.27, 27.6], [0.0, 2.54, 29.32], [2.19, 3.81, 31.4], [2.17, 1.28, 33.39], [-0.02, 2.53, 35.46], [2.15, 1.27, 47.29], [-0.05, 2.54, 46.57], [2.15, 3.81, 45.81], [2.15, 1.27, 44.81], [-0.05, 2.54, 43.9], [2.15, 3.81, 43.01], [2.15, 1.28, 42.04], [-0.04, 2.54, 41.12], [2.16, 3.81, 40.21], [2.15, 1.27, 39.29], [-0.03, 2.53, 38.43], [2.16, 3.8, 37.48], [2.17, 1.26, 36.65]], "largest_force_eV_per_A": 0.073}, "notes_on_the_results": {"warnings": ["Spin–orbit coupling may close or invert Bi₂Te₃'s gap, so its edges may be out by a few tenths of an eV.", "The Fermi level has reached r²SCAN's own conduction band, whose carriers hold it back, so the barriers are less sure. The edges are read just behind the relaxed atoms.", "The comparison with measurements had no search of the whole zone, and took every spin–orbit shift from r²SCAN, so it doesn't test how the edges of Bi₂Te₃ are found here."], "why_null": "Values of electron_barrier_eV, hole_barrier_eV and interface_dipole_eV that aren't known to be sound are left out."}, "run_times": ["structure search with the learned potential PET-MAD and D3 (28 atoms): 99 s on 16 vCPUs (AMD EPYC).", "r²SCAN+rVV10 potentials and edges of a bulk crystal in our DFT code (5 atoms): 7 s on 16 vCPUs (AMD EPYC).", "HSE06 band edges of a bulk crystal in our DFT code (5 atoms): 10 s on 16 vCPUs (AMD EPYC).", "r²SCAN+rVV10 relaxation of a slab in our DFT code, 3 runs (13 to 28 atoms): 18 to 57 s each on 16 vCPUs (AMD EPYC).", "r²SCAN+rVV10 single point of a slab in our DFT code, 3 runs (13 to 28 atoms): 10 to 80 s each on 16 vCPUs (AMD EPYC, Intel Xeon).", "HSE06 band edges of Bi₂Te₃, at listed points and over the zone, in our DFT code (5 atoms): 14 s on 16 vCPUs (AMD EPYC).", "HSE06 band edges of Bi₂Te₃ over the zone, without and with spin–orbit coupling, each started from r²SCAN, in our DFT code (5 atoms): 174 s on 16 vCPUs (Intel Xeon)."]}